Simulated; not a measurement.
{"title": "Cu dissolved in Ti₂AlN", "series": ["Cu in conducting nitrides, between the sites", "Cu in conducting nitrides, on a metal's site", "Cu in conducting nitrides, on a non-metal's site", "Guests in Ti₂AlN, between the sites", "Guests in Ti₂AlN, on the Al site", "Guests in Ti₂AlN, on the N site", "Guests in Ti₂AlN, on the Ti site"], "method": "Plane-wave PAW DFT in our DFT code, in a neutral periodic cell of the ideal crystal, of fixed size, at 0 K, with no zero-point energy or spin–orbit coupling. The learned potential PET-OMat-S 1.0 proposed starting structures, and gives none of the values. r²SCAN relaxed them with quicker settings: a 2×2×2 k-mesh, a smearing of 0.2 eV, coarser grids, larger cores for a host's late metals, and plane waves that fade out around 390 eV. r²SCAN's energies are single points at those structures, on a 6×6×5 mesh (interpolated from a coarser one) with that cutoff at 510 eV and a search for lower electronic and magnetic states, and are extrapolated from a smearing of 0.1 eV to none. PBEsol, RPBE and optB86b-vdW gave single points on the coarse mesh, with spin only where r²SCAN has moments and with those structures stretched to each one's own lattice, and take r²SCAN's correction for the mesh.", "definitions": "A solution energy is that of putting one guest atom in the crystal, and is positive where that costs energy. The guest comes from face-centred cubic Cu. A removed host atom joins its own pure element (hexagonal close-packed Ti; face-centred cubic Al; N₂ gas), so energies for different sites aren't for one equilibrium. A relaxation volume is by how much the defect would swell the crystal at a fixed shape (which the bulk modulus also assumes), from the cell's pressure. The strain energy is roughly what that swelling would take off the solution energy, and hasn't been taken off.", "known_errors": "These solution energies haven't been checked against measurements. In tests, a final mesh 1.6 times as dense moved 9 solution energies by 0.03 eV on average (0.9% of their size, and 0.06 eV at most). Cells of twice the size moved 15 solution energies by 0.05 eV on average (1.4% of their size, and 0.19 eV at most). VASP in our DFT code's place moved 9 solution energies by 0.01 eV on average (0.3% of their size, and 0.03 eV at most).", "host": {"name": "Ti₂AlN", "structure": "layered MAX phase", "space_group": "P6_3/mmc (194)", "r²SCAN lattice constants, Å": [2.977, 2.977, 13.621], "r²SCAN bulk modulus, GPa": 167, "supercell": "128 sites, at least 11.91 Å from their images", "formation energy, eV per atom": {"r²SCAN": -1.3, "PBEsol": -1.29, "RPBE": -1.07, "optB86b-vdW": -1.28}, "r²SCAN mean Bader charges, e": {"Ti": 1.36, "Al": -0.84, "N": -1.88}}, "sites": {"on the Ti site": {"solution energy, eV": {"against pure Ti": {"r²SCAN": 3.01, "PBEsol": 3.07, "RPBE": 2.74, "optB86b-vdW": 2.96}}, "agreement": "r²SCAN, PBEsol, RPBE and optB86b-vdW put it from 2.74 to 3.07 eV, a spread of 11% of r²SCAN's value.", "in r²SCAN": {"guest's nearest atoms' distances, Å": {"N": [2.42, 2.42, 2.42], "Al": [2.51, 2.51, 2.51], "Ti": [2.98, 2.98, 2.98, 2.98, 2.99, 2.99]}, "guest's Bader charge, e": -0.7, "guest's Bader volume, Å³": 16.7, "guest's moment, μB": 0.0, "relaxation volume, Å³": 0.0, "those distances in the perfect crystal, Å": {"N": [2.08, 2.08, 2.08]}, "guest's distance from the site, Å": 0.45, "largest move of a host atom, Å": 0.06, "strain energy of the fixed cell, eV": 0.0, "atoms around the guest (x y z from it, Å)": "N -1.53 -0.88 1.65; N 1.53 -0.88 1.66; N 0.00 1.77 1.66; Al 1.51 0.87 -1.80; Al 0.00 -1.74 -1.80; Al -1.51 0.87 -1.80; Ti -1.49 -2.54 0.48; Ti 1.49 -2.54 0.48; Ti -2.95 -0.01 0.48; Ti 2.95 -0.01 0.48; Ti 1.46 2.56 0.48; Ti -1.46 2.56 0.48; Ti 1.46 0.84 2.75; Ti 0.00 -1.69 2.75; Ti -1.47 0.84 2.75"}}, "on the Al site": {"solution energy, eV": {"against pure Al": {"r²SCAN": 1.12, "PBEsol": 1.02, "RPBE": 0.92, "optB86b-vdW": 1.02}}, "agreement": "r²SCAN, PBEsol, RPBE and optB86b-vdW put it from 0.92 to 1.12 eV, a spread of 18% of r²SCAN's value.", "in r²SCAN": {"guest's nearest atoms' distances, Å": {"Ti": [2.82, 2.82, 2.83, 2.83, 2.83, 2.83], "Al": [2.9, 2.9, 2.91, 2.91, 2.91, 2.91]}, "guest's Bader charge, e": -1.2, "guest's Bader volume, Å³": 19.9, "guest's moment, μB": 0.0, "relaxation volume, Å³": -0.8, "those distances in the perfect crystal, Å": {"Ti": [2.82, 2.82, 2.82, 2.82, 2.82, 2.82], "Al": [2.98, 2.98, 2.98, 2.98, 2.98, 2.98]}, "guest's distance from the site, Å": 0.01, "largest move of a host atom, Å": 0.07, "strain energy of the fixed cell, eV": 0.0, "atoms around the guest (x y z from it, Å)": "Ti -1.47 -0.85 2.25; Ti -1.47 -0.85 -2.26; Ti 1.49 -0.85 2.25; Ti 0.01 1.72 2.25; Ti 1.49 -0.85 -2.25; Ti 0.01 1.72 -2.26; Al -1.44 -2.52 0.00; Al -2.90 0.01 0.00; Al -1.45 2.52 0.00; Al 1.45 -2.52 0.00; Al 1.47 2.52 0.00; Al 2.91 0.01 0.00"}}, "on the N site": {"solution energy, eV": {"against pure N": {"r²SCAN": 7.65, "PBEsol": 7.6, "RPBE": 6.68, "optB86b-vdW": 7.47}}, "agreement": "r²SCAN, PBEsol, RPBE and optB86b-vdW put it from 6.68 to 7.65 eV, a spread of 13% of r²SCAN's value.", "in r²SCAN": {"guest's nearest atoms' distances, Å": {"Ti": [2.29, 2.29, 2.29, 2.29, 2.29, 2.29]}, "guest's Bader charge, e": -1.48, "guest's Bader volume, Å³": 16.6, "guest's moment, μB": 0.0, "relaxation volume, Å³": 16.9, "those distances in the perfect crystal, Å": {"Ti": [2.08, 2.08, 2.08, 2.08, 2.08, 2.08]}, "guest's distance from the site, Å": 0.01, "largest move of a host atom, Å": 0.22, "strain energy of the fixed cell, eV": 0.09, "atoms around the guest (x y z from it, Å)": "Ti 1.66 0.96 -1.25; Ti 0.00 1.91 1.25; Ti -1.66 0.96 -1.25; Ti 1.66 -0.96 1.25; Ti 0.00 -1.92 -1.25; Ti -1.66 -0.96 1.25; N 1.51 2.61 0.00; N -1.51 2.61 0.00; N 3.01 0.00 0.00; N 1.51 -2.61 0.00; N -3.02 0.00 0.01; N -1.51 -2.61 0.01"}}, "added, as an interstitial": {"solution energy, eV": {"r²SCAN": 1.11, "PBEsol": 1.19, "RPBE": 1.18, "optB86b-vdW": 1.15}, "agreement": "r²SCAN, PBEsol, RPBE and optB86b-vdW put it from 1.11 to 1.19 eV, a spread of 7% of r²SCAN's value.", "in r²SCAN": {"form": "The guest lies off the sites, 1.71 Å from the nearest.", "guest's nearest atoms' distances, Å": {"Al": [2.19, 2.19, 2.19], "Ti": [2.78, 2.78, 2.78, 2.78, 2.78, 2.78]}, "guest's Bader charge, e": -2.6, "guest's Bader volume, Å³": 22.4, "guest's moment, μB": 0.0, "relaxation volume, Å³": 9.0, "atoms around the guest (x y z from it, Å)": "Al 0.02 -2.19 0.00; Al -1.88 1.11 0.00; Al 1.90 1.10 0.00; Ti -1.48 -0.85 2.20; Ti -1.48 -0.85 -2.20; Ti 1.48 -0.85 2.19; Ti 1.48 -0.85 -2.19; Ti 0.00 1.71 2.19; Ti 0.00 1.71 -2.19; N 0.01 0.01 3.38; N 0.01 0.00 -3.39; Al -3.01 -1.74 0.00; Al 3.03 -1.74 0.00; Al 0.01 3.50 0.00", "strain energy of the fixed cell, eV": 0.03}}}, "run_times": ["r²SCAN relaxation of the perfect supercell, in our DFT code (128 atoms): 70 s on 16 vCPUs (AMD EPYC).", "r²SCAN single points at the full cutoff, on the fine mesh with a search for lower electronic states, and on the coarse mesh, in our DFT code, 8 runs (128 to 129 atoms): 363 to 493 s each on 32 vCPUs (AMD EPYC).", "single points in PBEsol, RPBE, optB86b-vdW, in our DFT code, 5 runs (128 to 129 atoms): 147 to 864 s each on 8 vCPUs (AMD EPYC).", "relaxations of a reference crystal or molecule in each functional, in our DFT code, 10 runs (1 to 8 atoms): 4 to 39 s each on 8 vCPUs (AMD EPYC).", "a search for single sites' forms with the learned potential PET-OMat-S 1.0, which only proposes structures, 3 runs (128 atoms): 82 to 96 s each on 4 vCPUs (AMD EPYC).", "r²SCAN relaxations of one site, in our DFT code, 3 runs (128 atoms): 51 to 61 s each on 8 vCPUs (AMD EPYC).", "a search for forms and paths with the learned potential PET-OMat-S 1.0, which only proposes structures (129 atoms): 878 s on 8 vCPUs (AMD EPYC).", "a stretch of the search for the lowest path, which is many r²SCAN relaxations and elastic bands, in our DFT code (129 atoms): 4,305 s on 16 vCPUs (AMD EPYC).", "single points in HSE06, in our DFT code (129 atoms): 67 s on one H200."]}